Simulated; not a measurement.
{"property": "nucleation of a metal on a surface: a small cluster, flat against heaped", "metal": "Zn", "atoms": 5, "substrate": "Cu(100)", "series": ["Zn clusters on Cu(100), by the number of atoms", "Clusters of 5 atoms on Cu(100), by the metal", "Clusters of 5 Zn atoms, by the substrate"], "slab": "The slab was cut from the bulk crystal, and its lowest 32 atoms are held. Its cell has 80 atoms.", "method": "Plane-wave PAW DFT, with a dipole correction, a 3×3 k-mesh and 0.15 eV of Gaussian smearing, from which the energies are extrapolated to none. r²SCAN+rVV10 (cutoff 450 eV) chose the structures. RPBE (420 eV) and PBEsol (420 eV) relaxed those again wherever they give a value, with no wider search. Each of these has its own lattice constant. In the DFT code each final energy had a search for lower electronic states with collinear spins, which doesn't try every magnetic order. There is no spin–orbit, zero-point or thermal term, and no vibrations were calculated. The free atom is in each method's lowest state, which needn't be the real atom's.", "search": "The learned potentials PET-MAD-S v1.6.0 and PET-OMat-S v1.0.0 (with D3) relaxed 240 random, grown and altered starts, and any that split or came within 4.3 Å of its periodic image was dropped. r²SCAN+rVV10 at 450 eV on a 2×2 k-mesh shifted off Γ began to relax 16 of their low structures, and went on with 6, of which 3 had the full settings. A potential also chose some of the relaxations' steps, but every structure here ends on DFT's own forces (at most 0.06 eV/Å, or 0.08 in the other relaxed methods).", "definitions": "A cluster is heaped if an atom sits on top of others, or stands over 1.2 Å above one and clearly further from the slab, so an upright one counts. Any other is called flat, and can be tilted, puckered or even three-dimensional. Either may be a saddle. One under which a bond of the slab has parted counts apart, as reacted. Reactions, alloying and defects weren't searched for. But for their difference, the energies are of the lower of flat and heaped, and a positive binding is a gain.", "known_errors": "This method missed our own marks against measurements. In r²SCAN+rVV10, dimers' binding on metals had a median error of 47% (0.09 eV; always guessing the measured median gives 34%), too strong in 6 of 14, with the right sign in 10 of 11 changes over 0.1 eV. Lone atoms' binding, nearly all on metals, had a median error of 26% (0.53 eV; always guessing the measured median gives 15%), too strong in 21 of 26, with the right sign in 48 of 62 changes over 0.1 eV. Whether the flat cluster of six is the lower gave the observed wetting in 50 of 59 pairs, and wrongly said 'wets' in 9 and 'does not wet' in 0, while guessing that metals alone are wetted gets 50. No nitride, silica or passivated face was among these. A search of twice the effort from another seed, on 25 random pairs of this sort, ended over 0.1 eV lower for 8 of 129 structures and as much higher for 1 (by at most 1.2 eV, or 11% of that one's binding against free atoms). It found 6 forms that the first hadn't, and missed 3. With a denser mesh (and a metal one layer thicker) or a wider sheet, the binding per atom of 12 clusters of four against free atoms moved by at most 0.09 eV (2%). Heaped less flat moved by at most 0.11 eV (10% of its mean size), but for one case whose new search missed the lowest heap, by 2.0 eV.", "doubts": ["Some of these results are doubtful; see the notes after them."], "energies_eV": {"heaped less flat, for the whole cluster (positive if flat is lower)": {"r²SCAN+rVV10": 0.69, "RPBE": 0.49, "PBEsol": 0.63}, "binding per atom, against lone adatoms": {"r²SCAN+rVV10": 0.14, "RPBE": 0.07, "PBEsol": 0.12}, "binding of the last atom, against a lone adatom": {"r²SCAN+rVV10": 0.21, "RPBE": 0.12, "PBEsol": 0.19}, "energy per atom over the bulk metal": {"r²SCAN+rVV10": -0.17, "RPBE": -0.17, "PBEsol": -0.17}, "binding per atom, against free atoms": {"r²SCAN+rVV10": 1.86, "RPBE": 0.91, "PBEsol": 1.75}, "binding against two clusters, of 3 and 2 atoms": {"r²SCAN+rVV10": 0.18, "RPBE": 0.1, "PBEsol": 0.15}}, "agreement_on_the_sign": {"heaped less flat, for the whole cluster (positive if flat is lower)": "all 3 methods agree", "binding per atom, against lone adatoms": "all 3 methods agree"}, "structures_in_r²SCAN+rVV10": {"surface_cell_ang": [[10.07, 0.0], [0.0, 10.07]], "flat": {"shape": "planar", "raised_atoms": 0, "distances_between_neighbours_ang": [2.54, 2.54, 2.55, 2.55], "each_atom's_nearest_in_the_slab_ang": ["Cu 2.43, Cu 2.44, Cu 2.46, Cu 2.47", "Cu 2.43, Cu 2.44, Cu 2.46, Cu 2.47", "Cu 2.44, Cu 2.46, Cu 2.46, Cu 2.52", "Cu 2.49, Cu 2.49, Cu 2.50, Cu 2.52", "Cu 2.49, Cu 2.49, Cu 2.50, Cu 2.52"], "heights_over_the_clean_slab's_highest_atom_but_H_ang": [1.69, 1.69, 1.72, 1.77, 1.77], "largest_move_of_a_slab_atom_but_H_ang": 0.09, "bader_charge_e": 0.57, "atoms'_Hirshfeld_moments_muB": [0.0, 0.0, 0.0, 0.0, 0.0], "moment_of_the_cell_muB": 0.0, "work_function_eV": 4.24, "binding_within_the_cluster_lifted_off_and_frozen_eV": 0.52, "binding_of_that_frozen_cluster_to_the_slab_eV": 8.77, "distance_to_its_periodic_image_ang": 5.0, "atoms_from_its_middle_ang": ["Zn -3.56 1.52 -0.04", "Zn 1.52 -3.56 -0.04", "Zn 1.53 1.53 0.00", "Zn 1.53 -1.02 0.04", "Zn -1.02 1.53 0.04"], "nearest_slab_atoms_ang": ["Cu 2.77 -4.83 -1.69", "Cu -4.83 2.77 -1.69", "Cu 2.78 2.78 -1.68", "Cu 0.23 -4.81 -1.69", "Cu -4.81 0.23 -1.69", "Cu -2.28 2.83 -1.67", "Cu 2.83 -2.28 -1.67", "Cu 2.82 0.26 -1.66", "Cu 0.26 2.82 -1.66", "Cu -2.29 0.18 -1.68", "Cu 0.18 -2.29 -1.68", "Cu 0.20 0.20 -1.69"]}, "heaped": {"shape": "three-dimensional", "raised_atoms": 1, "distances_between_neighbours_ang": [2.51, 2.51, 2.51, 2.51, 2.72, 2.72, 2.72, 2.72], "each_atom's_nearest_in_the_slab_ang": ["Cu 2.42, Cu 2.49, Cu 2.49, Cu 2.66", "Cu 2.42, Cu 2.49, Cu 2.49, Cu 2.66", "Cu 2.42, Cu 2.49, Cu 2.49, Cu 2.66", "Cu 2.42, Cu 2.49, Cu 2.49, Cu 2.66", "Cu 3.45"], "heights_over_the_clean_slab's_highest_atom_but_H_ang": [1.77, 1.77, 1.77, 1.77, 3.38], "largest_move_of_a_slab_atom_but_H_ang": 0.08, "bader_charge_e": 0.47, "atoms'_Hirshfeld_moments_muB": [0.0, 0.0, 0.0, 0.0, 0.0], "moment_of_the_cell_muB": 0.0, "work_function_eV": 4.36, "binding_within_the_cluster_lifted_off_and_frozen_eV": 1.1, "binding_of_that_frozen_cluster_to_the_slab_eV": 7.5, "distance_to_its_periodic_image_ang": 7.4, "atoms_from_its_middle_ang": ["Zn 1.36 -1.36 -0.32", "Zn -1.36 1.36 -0.32", "Zn -1.36 -1.36 -0.32", "Zn 1.36 1.36 -0.32", "Zn 0.00 0.00 1.29"], "nearest_slab_atoms_ang": ["Cu 2.54 2.54 -2.06", "Cu 2.54 -2.54 -2.06", "Cu -2.54 -2.54 -2.06", "Cu -2.54 2.54 -2.06", "Cu -2.56 0.00 -2.03", "Cu 0.00 -2.56 -2.03", "Cu 2.56 0.00 -2.03", "Cu 0.00 2.56 -2.03", "Cu 0.00 0.00 -2.16"]}}, "lone_adatom": {"binding_against_the_free_atom_eV": {"r²SCAN+rVV10": 1.72, "RPBE": 0.84, "PBEsol": 1.63}, "in_r²SCAN+rVV10": {"each_atom's_nearest_in_the_slab_ang": ["Cu 2.45, Cu 2.45, Cu 2.45, Cu 2.45"], "heights_over_the_clean_slab's_highest_atom_but_H_ang": [1.69], "largest_move_of_a_slab_atom_but_H_ang": 0.05, "bader_charge_e": 0.13, "atoms'_Hirshfeld_moments_muB": [0.0], "moment_of_the_cell_muB": 0.0, "work_function_eV": 4.48}}, "free_atom's_unpaired_electrons": {"r²SCAN+rVV10": 0.0, "RPBE": 0.0, "PBEsol": 0.0}, "bulk_metal_cohesive_energy_eV": {"r²SCAN+rVV10": 1.69, "RPBE": 0.74, "PBEsol": 1.58}, "clean_slab_in_r²SCAN+rVV10": {"work_function_eV": 4.6}, "other_runs": "Those of the lone adatom, the clean slab and the other references are in this pair's record of two atoms, and each smaller cluster's in its own.", "notes_on_the_results": {"doubts": ["With 4 and 5 Zn a learned potential gave a lower structure that came too near its periodic image, such as an endless chain, so a larger cell may hold a lower and longer shape."]}, "run_times": ["search for a cluster's structures on the learned potential PET-MAD-S v1.6.0 (85 atoms): 358 s on 8 vCPUs (Intel Xeon).", "search for a cluster's structures on the learned potential PET-OMat-S v1.0.0 (85 atoms): 380 s on 8 vCPUs (AMD EPYC).", "r²SCAN+rVV10 points of a first look at a cluster (first steps chosen on PET-MAD-S v1.6.0, corrected to them), in the DFT code, 7 runs (85 atoms): 17 to 19 s each on one H100.", "r²SCAN+rVV10 points of a first look at a cluster (first steps chosen on PET-OMat-S v1.0.0, corrected to them), in the DFT code, 9 runs (85 atoms): 16 to 22 s each on one H100.", "r²SCAN+rVV10 points that relax a cluster (first steps chosen on PET-OMat-S v1.0.0, corrected to them), in the DFT code (85 atoms): 19 s on one H100.", "r²SCAN+rVV10 points that relax a cluster, with the search for lower states (first steps chosen on PET-OMat-S v1.0.0, corrected to them), in the DFT code (85 atoms): 40 s on one H100.", "r²SCAN+rVV10 points that relax a cluster, with the search for lower states (first steps chosen on PET-MAD-S v1.6.0, corrected to them), in the DFT code, 2 runs (85 atoms): 42 to 49 s each on one H100.", "RPBE points that relax a cluster, with the search for lower states (first steps chosen on PET-OMat-S v1.0.0, corrected to them), in the DFT code (85 atoms): 27 s on one H100.", "PBEsol points that relax a cluster, with the search for lower states (first steps chosen on PET-OMat-S v1.0.0, corrected to them), in the DFT code (85 atoms): 24 s on one H100.", "r²SCAN+rVV10 single points of a cluster lifted off its slab, with the search for lower states, in the DFT code, 2 runs (5 atoms): 9 to 11 s each on one H100.", "RPBE points that relax a cluster, with the search for lower states (first steps chosen on PET-MAD-S v1.6.0, corrected to them), in the DFT code (85 atoms): 29 s on one H100.", "PBEsol points that relax a cluster, with the search for lower states (first steps chosen on PET-MAD-S v1.6.0, corrected to them), in the DFT code (85 atoms): 26 s on one H100."]}